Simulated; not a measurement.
{"series": "Ordered monolayers: R = biphenyl-4-yl; hydroxylated α-Al₂O₃(0001), with 15.3 bridging OH per nm²; 3.41 molecules per nm²", "what_changes": "the head", "about": "These values are gathered from the members' own records, and the series may have further members that aren't given here. A pair of members is compared in the methods that have both. The methods disagree on it if two put it in opposite orders, each by more than any stated margin, and it's otherwise too close to tell if one is within that margin. Signs are counted likewise. A percentage is null where the mean size is within the margin. Agreement between methods doesn't show that they're right.", "quantities": [{"quantity": "the energy of the equation, per molecule, in eV", "methods_and_checks": ["Plane-wave PAW DFT in VASP 6.6.1, at 0 K with no vibrations. rev-vdW-DF2 relaxed the structures, and r²SCAN+rVV10, optB88-vdW and BEEF-vdW are single points on those. These calculations missed our marks against measured monolayers, as their changes of work function are off by 69 to 87%, mostly too negative, and their energies are unchecked. A second, harder search of 55 random layers found a packing over 0.1 eV lower for 3 of them, by up to 0.3 eV (16%). It moved their changes of work function, which depend strongly on the packing, by about 0.14 eV (12%) on average, and by up to 1.6 eV."], "members": [{"member": "O–H* + R–Si(OH)₃ → O–Si(OH)₂R* + H₂O", "rev-vdW-DF2": -0.78, "r²SCAN+rVV10": -0.84, "optB88-vdW": -1.13, "BEEF-vdW": -0.18}, {"member": "O–H* + R–SiMe₂(NMe₂) → O–SiMe₂R* + HNMe₂", "note": "This layer is overcrowded: in rev-vdW-DF2 that of 2.04 per nm², at -0.88 eV a molecule, is lower even per area. One of the face's O has moved by 2.9 Å under the layer, and the values include that change of the face.", "rev-vdW-DF2": 0.17, "r²SCAN+rVV10": 0.33, "optB88-vdW": -0.24, "BEEF-vdW": 0.05}], "agreement": {"margin": 0.1, "all methods": {"on_each_member's_sign": {"agree": 1, "disagree": 1}, "on_each_pair's_order": {"agree": 1, "disagree": 0}}, "r²SCAN+rVV10 against rev-vdW-DF2": {"on_each_member's_sign": {"agree": 2, "disagree": 0}, "on_each_pair's_order": {"agree": 1, "disagree": 0}, "mean_difference": 0.05, "mean_absolute_difference_as_percent_of_the_mean_size": 23.2, "mean_absolute_difference_in_changes_between_members_as_percent_of_their_mean_size": 23.2}, "optB88-vdW against rev-vdW-DF2": {"on_each_member's_sign": {"agree": 1, "disagree": 1}, "on_each_pair's_order": {"agree": 1, "disagree": 0}, "mean_difference": -0.38, "mean_absolute_difference_as_percent_of_the_mean_size": 80.0, "mean_absolute_difference_in_changes_between_members_as_percent_of_their_mean_size": 6.3}, "BEEF-vdW against rev-vdW-DF2": {"on_each_member's_sign": {"agree": 1, "disagree": 0, "too_close_to_tell": 1}, "on_each_pair's_order": {"agree": 1, "disagree": 0}, "mean_difference": 0.24, "mean_absolute_difference_as_percent_of_the_mean_size": 75.8, "mean_absolute_difference_in_changes_between_members_as_percent_of_their_mean_size": 75.8}}}, {"quantity": "the change of work function, in eV", "methods_and_checks": ["Plane-wave PAW DFT in VASP 6.6.1, at 0 K with no vibrations. rev-vdW-DF2 relaxed the structures, and r²SCAN+rVV10, optB88-vdW and BEEF-vdW are single points on those. These calculations missed our marks against measured monolayers, as their changes of work function are off by 69 to 87%, mostly too negative, and their energies are unchecked. A second, harder search of 55 random layers found a packing over 0.1 eV lower for 3 of them, by up to 0.3 eV (16%). It moved their changes of work function, which depend strongly on the packing, by about 0.14 eV (12%) on average, and by up to 1.6 eV."], "members": [{"member": "O–H* + R–Si(OH)₃ → O–Si(OH)₂R* + H₂O", "rev-vdW-DF2": 0.53, "r²SCAN+rVV10": 0.58, "optB88-vdW": 0.53, "BEEF-vdW": 0.57}, {"member": "O–H* + R–SiMe₂(NMe₂) → O–SiMe₂R* + HNMe₂", "note": "This layer is overcrowded: in rev-vdW-DF2 that of 2.04 per nm², at -0.88 eV a molecule, is lower even per area. One of the face's O has moved by 2.9 Å under the layer, and the values include that change of the face.", "rev-vdW-DF2": 0.71, "r²SCAN+rVV10": 0.75, "optB88-vdW": 0.71, "BEEF-vdW": 0.75}], "agreement": {"margin": 0.3, "all methods": {"on_each_member's_sign": {"agree": 2, "disagree": 0}, "on_each_pair's_order": {"agree": 0, "disagree": 0, "too_close_to_tell": 1}}, "r²SCAN+rVV10 against rev-vdW-DF2": {"on_each_member's_sign": {"agree": 2, "disagree": 0}, "on_each_pair's_order": {"agree": 0, "disagree": 0, "too_close_to_tell": 1}, "mean_difference": 0.045, "mean_absolute_difference_as_percent_of_the_mean_size": 7.3, "mean_absolute_difference_in_changes_between_members_as_percent_of_their_mean_size": null}, "optB88-vdW against rev-vdW-DF2": {"on_each_member's_sign": {"agree": 2, "disagree": 0}, "on_each_pair's_order": {"agree": 0, "disagree": 0, "too_close_to_tell": 1}, "mean_difference": 0.0, "mean_absolute_difference_as_percent_of_the_mean_size": 0.0, "mean_absolute_difference_in_changes_between_members_as_percent_of_their_mean_size": null}, "BEEF-vdW against rev-vdW-DF2": {"on_each_member's_sign": {"agree": 2, "disagree": 0}, "on_each_pair's_order": {"agree": 0, "disagree": 0, "too_close_to_tell": 1}, "mean_difference": 0.04, "mean_absolute_difference_as_percent_of_the_mean_size": 6.5, "mean_absolute_difference_in_changes_between_members_as_percent_of_their_mean_size": null}}}]}